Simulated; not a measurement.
{"series": "Wet etching by HF with H₃O⁺, with 3 further water molecules: Si(OH)₃ bound to a precursor's leftover group", "what_changes": "the group that leaves", "about": "These values are gathered from the members' own records, and the series may have further members that aren't given here. A pair of members is compared in the methods that have both. The methods disagree on it if two put it in opposite orders, each by more than any stated margin, and it's otherwise too close to tell if one is within that margin. Signs are counted likewise. A percentage is null where the mean size is within the margin. Agreement between methods doesn't show that they're right.", "quantities": [{"quantity": "the free-energy barrier at 25 °C, in kJ/mol, as the largest rise from the separate reactants, their complex or an intermediate", "methods_and_checks": ["Each cluster is a free molecule, whose name gives the bond that breaks after a dash, or as atoms 1 and 2 of its SMILES, and one step's rate isn't a film's etch rate. The functionals' values are def2-TZVPD single points by PySCF 2.15.1, in SMD water unless another continuum is named, on B3LYP-D4's structures, which a learned potential proposed, and with B3LYP-D4's vibrations. Any CCSD(T) is Psi4 1.11's DLPNO, with MP2's correction to the basis limit and ωB97M-V's solvation. The separate reactants are the cluster alone, and the etchant with its waters, each at 1 mol/L but for water, which is pure. Every method's barrier is along the path whose top is the lowest found by ωB97M-V, though it may start from a minimum beside that path, and every method's highest free energy is on that same path, which needn't be the lowest by the other methods. These calculations missed their check against measurements. ωB97M-V's barriers are 13 kJ/mol (17%) off on average for molecules in water, and order 49 of 53 clearly different pairs rightly, but its differences are about as far off as the measured ones are large. Against films' etch rates it's 27 kJ/mol (30%) off for Si, Ge and their compounds, and 44 (54%) too low for metals' oxides. It orders only 24 of 35 clear pairs of films rightly, and wrongly makes nitride faster than silica in dilute HF, and Ge slower than Si in H₂O₂.", "The etchant's parts start together, and the cost of bringing them together from a dilute bath is left out."], "members": [{"member": "Si(OH)₃–OH", "note": "Associative. Its zero leaves out the coming together of HF and H₃O⁺ from a dilute bath, whose free energy is +21 kJ/mol by ωB97M-V at 1 mol/L, from three waters round each.", "ωB97M-V": 59.3, "PBE0-D3(BJ)": 61.9, "r²SCAN-D4": 53.4, "LC-ωPBE-D3(BJ)": 63.6, "CCSD(T)": 67.3, "ωB97M-V in C-PCM": 66.6}, {"member": "Si(OH)₃–OCH₃", "note": "Associative. Its zero leaves out the coming together of HF and H₃O⁺ from a dilute bath, whose free energy is +21 kJ/mol by ωB97M-V at 1 mol/L, from three waters round each.", "ωB97M-V": 55.9, "PBE0-D3(BJ)": 59.2, "r²SCAN-D4": 50.8, "LC-ωPBE-D3(BJ)": 60.3, "ωB97M-V in C-PCM": 61.9}, {"member": "Si(OH)₃–OC₂H₅", "note": "Associative. Its zero leaves out the coming together of HF and H₃O⁺ from a dilute bath, whose free energy is +21 kJ/mol by ωB97M-V at 1 mol/L, from three waters round each.", "ωB97M-V": 59.7, "PBE0-D3(BJ)": 63.5, "r²SCAN-D4": 55.1, "LC-ωPBE-D3(BJ)": 64.7, "ωB97M-V in C-PCM": 65.2}, {"member": "Si(OH)₃–OC(O)CH₃", "note": "Associative. Its zero leaves out the coming together of HF and H₃O⁺ from a dilute bath, whose free energy is +21 kJ/mol by ωB97M-V at 1 mol/L, from three waters round each.", "ωB97M-V": 47.5, "PBE0-D3(BJ)": 48.4, "r²SCAN-D4": 44.0, "LC-ωPBE-D3(BJ)": 52.2, "ωB97M-V in C-PCM": 51.9}], "agreement": {"margin": 4.0, "all methods": {"on_each_member's_sign": {"agree": 4, "disagree": 0}, "on_each_pair's_order": {"agree": 3, "disagree": 0, "too_close_to_tell": 3}}, "PBE0-D3(BJ) against ωB97M-V": {"on_each_member's_sign": {"agree": 4, "disagree": 0}, "on_each_pair's_order": {"agree": 3, "disagree": 0, "too_close_to_tell": 3}, "mean_difference": 2.65, "mean_absolute_difference_as_percent_of_the_mean_size": 4.8, "mean_absolute_difference_in_changes_between_members_as_percent_of_their_mean_size": 23.5}, "r²SCAN-D4 against ωB97M-V": {"on_each_member's_sign": {"agree": 4, "disagree": 0}, "on_each_pair's_order": {"agree": 3, "disagree": 0, "too_close_to_tell": 3}, "mean_difference": -4.78, "mean_absolute_difference_as_percent_of_the_mean_size": 8.6, "mean_absolute_difference_in_changes_between_members_as_percent_of_their_mean_size": 19.2}, "LC-ωPBE-D3(BJ) against ωB97M-V": {"on_each_member's_sign": {"agree": 4, "disagree": 0}, "on_each_pair's_order": {"agree": 3, "disagree": 0, "too_close_to_tell": 3}, "mean_difference": 4.6, "mean_absolute_difference_as_percent_of_the_mean_size": 8.3, "mean_absolute_difference_in_changes_between_members_as_percent_of_their_mean_size": 6.0}, "ωB97M-V in C-PCM against ωB97M-V": {"on_each_member's_sign": {"agree": 4, "disagree": 0}, "on_each_pair's_order": {"agree": 3, "disagree": 0, "too_close_to_tell": 3}, "mean_difference": 5.8, "mean_absolute_difference_as_percent_of_the_mean_size": 10.4, "mean_absolute_difference_in_changes_between_members_as_percent_of_their_mean_size": 23.0}}}, {"quantity": "the path's highest free energy above the separate reactants at 25 °C, in kJ/mol", "methods_and_checks": ["Each cluster is a free molecule, whose name gives the bond that breaks after a dash, or as atoms 1 and 2 of its SMILES, and one step's rate isn't a film's etch rate. The functionals' values are def2-TZVPD single points by PySCF 2.15.1, in SMD water unless another continuum is named, on B3LYP-D4's structures, which a learned potential proposed, and with B3LYP-D4's vibrations. Any CCSD(T) is Psi4 1.11's DLPNO, with MP2's correction to the basis limit and ωB97M-V's solvation. The separate reactants are the cluster alone, and the etchant with its waters, each at 1 mol/L but for water, which is pure. Every method's barrier is along the path whose top is the lowest found by ωB97M-V, though it may start from a minimum beside that path, and every method's highest free energy is on that same path, which needn't be the lowest by the other methods. These calculations missed their check against measurements. ωB97M-V's barriers are 13 kJ/mol (17%) off on average for molecules in water, and order 49 of 53 clearly different pairs rightly, but its differences are about as far off as the measured ones are large. Against films' etch rates it's 27 kJ/mol (30%) off for Si, Ge and their compounds, and 44 (54%) too low for metals' oxides. It orders only 24 of 35 clear pairs of films rightly, and wrongly makes nitride faster than silica in dilute HF, and Ge slower than Si in H₂O₂.", "The etchant's parts start together, and the cost of bringing them together from a dilute bath is left out."], "members": [{"member": "Si(OH)₃–OH", "ωB97M-V": 59.3, "PBE0-D3(BJ)": 61.9, "r²SCAN-D4": 53.4, "LC-ωPBE-D3(BJ)": 63.6, "CCSD(T)": 67.3, "ωB97M-V in C-PCM": 66.6}, {"member": "Si(OH)₃–OCH₃", "ωB97M-V": 55.9, "PBE0-D3(BJ)": 59.2, "r²SCAN-D4": 50.8, "LC-ωPBE-D3(BJ)": 60.3, "ωB97M-V in C-PCM": 61.9}, {"member": "Si(OH)₃–OC₂H₅", "ωB97M-V": 59.7, "PBE0-D3(BJ)": 63.5, "r²SCAN-D4": 55.1, "LC-ωPBE-D3(BJ)": 64.7, "ωB97M-V in C-PCM": 65.2}, {"member": "Si(OH)₃–OC(O)CH₃", "ωB97M-V": 47.5, "PBE0-D3(BJ)": 48.4, "r²SCAN-D4": 44.0, "LC-ωPBE-D3(BJ)": 52.2, "ωB97M-V in C-PCM": 51.9}], "agreement": {"margin": 4.0, "all methods": {"on_each_member's_sign": {"agree": 4, "disagree": 0}, "on_each_pair's_order": {"agree": 3, "disagree": 0, "too_close_to_tell": 3}}, "PBE0-D3(BJ) against ωB97M-V": {"on_each_member's_sign": {"agree": 4, "disagree": 0}, "on_each_pair's_order": {"agree": 3, "disagree": 0, "too_close_to_tell": 3}, "mean_difference": 2.65, "mean_absolute_difference_as_percent_of_the_mean_size": 4.8, "mean_absolute_difference_in_changes_between_members_as_percent_of_their_mean_size": 23.5}, "r²SCAN-D4 against ωB97M-V": {"on_each_member's_sign": {"agree": 4, "disagree": 0}, "on_each_pair's_order": {"agree": 3, "disagree": 0, "too_close_to_tell": 3}, "mean_difference": -4.78, "mean_absolute_difference_as_percent_of_the_mean_size": 8.6, "mean_absolute_difference_in_changes_between_members_as_percent_of_their_mean_size": 19.2}, "LC-ωPBE-D3(BJ) against ωB97M-V": {"on_each_member's_sign": {"agree": 4, "disagree": 0}, "on_each_pair's_order": {"agree": 3, "disagree": 0, "too_close_to_tell": 3}, "mean_difference": 4.6, "mean_absolute_difference_as_percent_of_the_mean_size": 8.3, "mean_absolute_difference_in_changes_between_members_as_percent_of_their_mean_size": 6.0}, "ωB97M-V in C-PCM against ωB97M-V": {"on_each_member's_sign": {"agree": 4, "disagree": 0}, "on_each_pair's_order": {"agree": 3, "disagree": 0, "too_close_to_tell": 3}, "mean_difference": 5.8, "mean_absolute_difference_as_percent_of_the_mean_size": 10.4, "mean_absolute_difference_in_changes_between_members_as_percent_of_their_mean_size": 23.0}}}]}